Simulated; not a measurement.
{"material": "Fm-3m Rh(111) on P2₁/m V₂O₅(001)", "family": "metals on semiconductors and insulators", "design": {"substrate": "V2O5", "film": "Rh", "fit": 1}, "method": "One abrupt interface between two stoichiometric slabs in vacuum, at 0 K, with the film strained to the substrate. Indices are on the axes of each space group's standard setting. Each crystal was relaxed beforehand in r²SCAN+rVV10 in VASP. The learned potential PET-MAD ranked its faces and endings, and with D3 chose the arrangement, and but for magnetic metals and some other magnets set the film's thinning and inner displacements and each slab's far face, which DFT holds as they are. r²SCAN+rVV10 in our DFT code (PAW, 480 eV, dipole correction) relaxed up to 6 Å on each side of the interface, and the same atoms of each slab alone, for up to three pairs of endings. The values are those of the pair with the highest work of separation less the cost of its two cuts, which is the potential's less what the bare slabs gain in DFT. Band edges are those of the unstrained bulk crystals in HSE06, plus any spin–orbit shift from r²SCAN in VASP, lined up by the atoms' potentials in each slab's middle, and followed to the interface along any field there.", "check_against_measurements": {"summary": "The barriers were compared with published measurements on 249 pairs, whatever face was measured and with a pair's two barriers related by its measured gap, and were 0.45 eV off for electrons and 0.53 for holes (root mean square), with the largest misses on wide gaps. Their differences between two substrates under one metal beat predicting none, though for electrons only narrowly without the gaps of over 5 eV, but those between two metals on one substrate didn't: they were 0.44 eV off against 0.38, though 70% of those measured at 0.2 eV or more had the right sign. The works were compared with those of 62 pairs, mostly from liquid drops on ceramics or glass and then raised by 28% (the median by which the solid metals' calculated surface energies exceed their liquids' measured surface tensions), and were 0.76 J/m² too high on average, most of all on nitrides, SiC and diamond, and their differences were worse than predicting none (1.04 against 0.54 J/m²). The dipole is unchecked. Where two metals' barriers were calculated to differ by 0.65 eV or more, the measured difference was typically a third of that, so a ranking of metals is the calculation's, and may not hold in real contacts. The 25 electron barriers that were calculated at 0.6 eV or less, with 1.5 eV or more for holes, were 0.5 eV too low on average. About a fifth of the library was added after this comparison: most of its magnets, ordered alloys and semimetals, every crystal of over 24 atoms, and those with Pr, Nd or a noble gas. Eleven electron barriers with those metals, seven of them Cr's, were then 0.77 eV off, or 0.43 without Cr on BN, which was 2.2 eV too low. Three more were stopped unfinished.", "properties": {"electron barrier": {"bar": "missed, with an error in a change of substrate of 0.63 eV, against a bar of 0.40 and 1.31 for predicting no change", "least_change_taken_as_resolved": "0.65 eV"}, "hole barrier": {"bar": "missed, with an error in a change of substrate of 0.80 eV, against a bar of 0.40 and 1.71 for predicting no change", "least_change_taken_as_resolved": "0.8 eV"}}, "failed": {"a barrier's change between two metals on one substrate": "an error of 0.44 eV, against a bar of 0.40 and 0.38 for predicting no change", "work of separation": "an error in a change of 1.04 J/m², against a bar of 0.45 and 0.54 for predicting no change"}}, "known_limit": "Against measurements of liquid metals on crystals with a gap, this method's works of separation did worse than predicting no change. They are those of ideal, clean faces, and can be many times the measured ones, above all on diamond, SiC and nitrides.", "warnings": ["Nothing tests how far the two crystals would react in time, or whether this interface could be grown. Other faces, endings or oxygen contents can give very different values."], "caution": "Some of these results are doubtful; see the notes after them.", "substrate": {"formula": "V2O5", "space_group": "P2_1/m", "lattice_lengths_A": [6.248, 3.549, 6.996], "face": "(001)", "cells_in_the_ending": 1, "outer_planes_before_relaxing": "O, VO at 1.5 Å, O₂ at 2.2 Å, V at 2.8 Å", "on_the_relaxed_bare_face": "each element's outermost atom lies at a depth of 0.0 Å for O and 1.5 Å for V", "hse06_gap_eV": 2.83, "r2scan_rvv10_gap_without_spin_orbit_coupling_eV": 1.75, "spin_orbit_coupling_included": false, "bare_ionisation_energy_eV": 9.77, "bare_electron_affinity_eV": 6.94}, "film": {"formula": "Rh", "space_group": "Fm-3m", "lattice_lengths_A": [3.795, 3.795, 3.795], "face": "(111)", "cells_in_the_ending": 1, "outer_planes_before_relaxing": "Rh, Rh at 2.2 Å", "note": "The lattice lengths are the unstrained crystal's, and the bare levels the strained film's.", "bare_work_function_eV": 5.2}, "fit": "7 cells of Rh(111) on 2 of V₂O₅(001), with [12-3] along [010], in 44.4 Å² and 126 atoms; the film is strained by +1.6% and +0.0% in the plane and −0.2% along its normal", "values": {"electron_barrier_eV": 0.33, "hole_barrier_eV": 2.5, "work_of_separation_J_per_m2": 1.1, "shortest_distance_across_A": 1.91, "interface_dipole_eV": -2.07}, "standard_errors": {"electron_barrier_eV": 0.2, "hole_barrier_eV": 0.2, "interface_dipole_eV": 0.2}, "definitions": {"electron_barrier_eV": "The substrate's conduction edge less the Fermi level.", "hole_barrier_eV": "The Fermi level less the substrate's valence edge.", "work_of_separation_J_per_m2": "The energy to part the interface into two relaxed slabs, with the film still strained.", "shortest_distance_across_A": "The shortest distance between an atom of the substrate and one of the film.", "interface_dipole_eV": "How far joining raises the film's levels against the substrate's, from where a common vacuum level puts them.", "standard_errors": "Rough allowances for tied endings, a field in a slab, charge in r²SCAN's bands or a semimetal's gap on the k-mesh. They aren't statistical, and leave out the method's own error."}, "search": ["the learned potential PET-MAD, with D3's dispersion, relaxed 32 placings, and has a work of separation of 1.11 J/m² for this one", "V₂O₅ ends, before relaxing and in one cell of its face, in O, VO at 1.5 Å, O₂ at 2.2 Å, V at 2.8 Å"], "other_endings": [], "bonding": "shortest distance across 1.91 Å (Rh–O, the film's atom first); contacts within 1.17 times their covalent radii and 0.7 Å of both atoms' shortest: Rh–O 6.8 per nm² at 1.91–2.17 Å", "structure": {"cell_A": [[-7.098, 0.0, 0.0], [-3.549, -6.248, 0.0], [0.0, 0.0, 48.0]], "symbols": "O O V O O V O O V O O V O O O O V O O V O O V O O V O O O O V O O V O O V O O V O O O O V O O V O O V O O V O O O O V O O V O O V O O V O O O O V O O V O O V O O V O O Rh Rh Rh Rh Rh Rh Rh Rh Rh Rh Rh Rh Rh Rh Rh Rh Rh Rh Rh Rh Rh Rh Rh Rh Rh Rh Rh Rh Rh Rh Rh Rh Rh Rh Rh Rh Rh Rh Rh Rh Rh Rh", "substrate_atoms": 84, "positions_from_the_learned_potential_A": [[-4.43, -4.37, 7.27], [-4.44, -0.36, 8.65], [-4.43, -4.76, 8.77], [-6.21, -4.74, 9.38], [-4.44, -2.87, 9.51], [-4.44, -1.34, 10.07], [-6.21, -1.04, 10.53], [-4.44, -5.43, 11.01], [-6.21, -5.11, 11.46], [-6.21, -3.58, 11.99], [-4.44, -1.72, 12.16], [-6.21, -1.68, 12.76], [-6.21, -6.1, 12.89], [-4.44, -4.3, 14.26], [-6.21, -2.1, 14.27], [-4.44, -0.3, 15.64], [-4.44, -4.69, 15.78], [-6.21, -4.69, 16.38], [-4.44, -2.82, 16.54], [-4.44, -1.27, 17.07], [-6.21, -0.96, 17.54], [-4.44, -5.4, 17.98], [-6.21, -5.09, 18.45], [-6.21, -3.54, 18.99], [-4.44, -1.67, 19.14], [-6.21, -1.67, 19.74], [-6.21, -6.06, 19.88], [-4.44, -4.26, 21.25], [-6.21, -2.06, 21.26], [-4.44, -0.24, 22.65], [-4.43, -4.61, 22.77], [-6.21, -4.63, 23.38], [-4.43, -2.75, 23.53], [-4.43, -1.21, 24.04], [-6.2, -0.94, 24.56], [-4.43, -5.3, 25.03], [-6.2, -4.98, 25.4], [-6.2, -3.45, 25.93], [-4.41, -1.58, 26.14], [-6.21, -1.52, 26.58], [-6.21, -5.96, 26.91], [-6.29, -2.07, 28.12], [-7.98, -4.37, 7.27], [-0.89, -0.36, 8.65], [-7.98, -4.76, 8.77], [-9.76, -4.74, 9.38], [-7.99, -2.87, 9.51], [-0.89, -1.34, 10.07], [-2.66, -1.04, 10.53], [-7.99, -5.43, 11.01], [-9.76, -5.11, 11.46], [-2.66, -3.58, 11.99], [-7.99, -1.72, 12.16], [-2.66, -1.68, 12.76], [-9.76, -6.1, 12.89], [-7.99, -4.3, 14.26], [-2.66, -2.1, 14.27], [-0.89, -0.3, 15.64], [-7.99, -4.69, 15.78], [-9.76, -4.69, 16.38], [-7.99, -2.82, 16.54], [-0.89, -1.27, 17.07], [-2.66, -0.96, 17.54], [-7.99, -5.4, 17.98], [-9.76, -5.09, 18.45], [-2.66, -3.54, 18.99], [-7.99, -1.67, 19.14], [-2.66, -1.67, 19.74], [-9.76, -6.06, 19.88], [-7.99, -4.26, 21.25], [-2.66, -2.06, 21.26], [-0.88, -0.23, 22.66], [-7.99, -4.61, 22.77], [-2.66, -4.62, 23.39], [-7.99, -2.75, 23.52], [-0.89, -1.21, 24.04], [-2.66, -0.91, 24.56], [-7.99, -5.3, 25.03], [-9.75, -4.97, 25.45], [-2.65, -3.46, 26.05], [-0.91, -1.57, 26.09], [-2.65, -1.5, 26.69], [-9.75, -5.97, 26.91], [-2.58, -1.98, 28.32], [-2.42, -1.71, 40.73], [-2.92, -0.23, 38.61], [-3.93, -1.42, 36.45], [-2.41, -1.73, 34.26], [-2.9, -0.23, 32.11], [-3.9, -1.42, 29.97], [-5.46, -5.28, 40.73], [-5.96, -3.8, 38.61], [-6.97, -4.99, 36.45], [-5.44, -5.31, 34.27], [-5.95, -3.81, 32.1], [-6.94, -5.01, 29.95], [-6.98, -0.82, 40.73], [-3.94, -5.58, 38.61], [-1.39, -0.53, 36.45], [-6.97, -0.83, 34.26], [-3.92, -5.61, 32.09], [-1.36, -0.5, 29.99], [-2.93, -4.39, 40.73], [-3.43, -2.91, 38.61], [-4.43, -4.1, 36.45], [-2.9, -4.41, 34.25], [-3.41, -2.92, 32.11], [-4.41, -4.15, 29.99], [-8.0, -6.17, 40.73], [-8.5, -4.69, 38.61], [-9.5, -5.88, 36.45], [-7.98, -6.19, 34.26], [-8.49, -4.67, 32.04], [-9.47, -5.87, 29.94], [-7.49, -3.5, 40.73], [-7.99, -2.01, 38.61], [-1.9, -3.2, 36.45], [-7.47, -3.52, 34.25], [-7.96, -2.03, 32.1], [-1.9, -3.24, 29.93], [-4.96, -2.6, 40.73], [-5.46, -1.12, 38.61], [-6.46, -2.31, 36.45], [-4.94, -2.62, 34.25], [-5.4, -1.12, 32.07], [-6.44, -2.35, 30.01]], "relaxed_positions_A": [[-4.43, -4.37, 7.27], [-4.44, -0.36, 8.65], [-4.43, -4.76, 8.77], [-6.21, -4.74, 9.38], [-4.44, -2.87, 9.51], [-4.44, -1.34, 10.07], [-6.21, -1.04, 10.53], [-4.44, -5.43, 11.01], [-6.21, -5.11, 11.46], [-6.21, -3.58, 11.99], [-4.44, -1.72, 12.16], [-6.21, -1.68, 12.76], [-6.21, -6.1, 12.89], [-4.44, -4.3, 14.26], [-6.21, -2.1, 14.27], [-4.44, -0.3, 15.64], [-4.44, -4.69, 15.78], [-6.21, -4.69, 16.38], [-4.44, -2.82, 16.54], [-4.44, -1.27, 17.07], [-6.21, -0.96, 17.54], [-4.44, -5.4, 17.98], [-6.21, -5.09, 18.45], [-6.21, -3.54, 18.99], [-4.44, -1.67, 19.14], [-6.21, -1.67, 19.74], [-6.21, -6.06, 19.88], [-4.44, -4.26, 21.25], [-6.21, -2.06, 21.26], [-4.44, -0.24, 22.66], [-4.43, -4.59, 22.77], [-6.21, -4.65, 23.38], [-4.42, -2.76, 23.52], [-4.43, -1.21, 24.05], [-6.21, -0.94, 24.58], [-4.43, -5.33, 25.03], [-6.21, -5.01, 25.41], [-6.21, -3.48, 25.93], [-4.4, -1.6, 26.14], [-6.21, -1.57, 26.57], [-6.22, -5.98, 26.91], [-6.28, -2.09, 28.12], [-7.98, -4.37, 7.27], [-0.89, -0.36, 8.65], [-7.98, -4.76, 8.77], [-9.76, -4.74, 9.38], [-7.99, -2.87, 9.51], [-0.89, -1.34, 10.07], [-2.66, -1.04, 10.53], [-7.99, -5.43, 11.01], [-9.76, -5.11, 11.46], [-2.66, -3.58, 11.99], [-7.99, -1.72, 12.16], [-2.66, -1.68, 12.76], [-9.76, -6.1, 12.89], [-7.99, -4.3, 14.26], [-2.66, -2.1, 14.27], [-0.89, -0.3, 15.64], [-7.99, -4.69, 15.78], [-9.76, -4.69, 16.38], [-7.99, -2.82, 16.54], [-0.89, -1.27, 17.07], [-2.66, -0.96, 17.54], [-7.99, -5.4, 17.98], [-9.76, -5.09, 18.45], [-2.66, -3.54, 18.99], [-7.99, -1.67, 19.14], [-2.66, -1.67, 19.74], [-9.76, -6.06, 19.88], [-7.99, -4.26, 21.25], [-2.66, -2.06, 21.26], [-0.88, -0.24, 22.66], [-7.99, -4.6, 22.77], [-2.66, -4.63, 23.39], [-7.99, -2.76, 23.52], [-0.89, -1.21, 24.05], [-2.66, -0.91, 24.58], [-7.99, -5.34, 25.02], [-9.75, -4.99, 25.46], [-2.65, -3.48, 26.08], [-0.91, -1.58, 26.1], [-2.65, -1.53, 26.69], [-9.75, -6.0, 26.92], [-2.56, -1.94, 28.35], [-2.43, -1.72, 40.75], [-2.93, -0.24, 38.62], [-3.93, -1.43, 36.47], [-2.41, -1.74, 34.28], [-2.9, -0.24, 32.13], [-3.91, -1.43, 29.97], [-5.47, -5.29, 40.75], [-5.97, -3.81, 38.62], [-6.98, -5.0, 36.47], [-5.44, -5.32, 34.28], [-5.94, -3.82, 32.11], [-6.95, -5.01, 29.97], [-6.99, -0.83, 40.75], [-3.94, -5.6, 38.62], [-1.4, -0.54, 36.47], [-6.97, -0.84, 34.27], [-3.92, -5.62, 32.1], [-1.37, -0.52, 29.98], [-2.93, -4.4, 40.75], [-3.44, -2.92, 38.62], [-4.44, -4.11, 36.47], [-2.9, -4.42, 34.26], [-3.41, -2.92, 32.13], [-4.42, -4.16, 30.0], [-8.0, -6.19, 40.75], [-8.51, -4.7, 38.62], [-9.51, -5.89, 36.47], [-7.97, -6.19, 34.28], [-8.49, -4.68, 32.07], [-9.48, -5.89, 29.96], [-7.5, -3.51, 40.75], [-8.0, -2.03, 38.62], [-1.91, -3.22, 36.47], [-7.47, -3.52, 34.26], [-7.97, -2.03, 32.12], [-1.9, -3.26, 29.93], [-4.96, -2.61, 40.75], [-5.46, -1.13, 38.62], [-6.47, -2.32, 36.47], [-4.94, -2.63, 34.26], [-5.41, -1.13, 32.09], [-6.43, -2.35, 30.0]], "largest_force_eV_per_A": 0.02}, "notes_on_the_results": {"warnings": ["The Fermi level has reached r²SCAN's own conduction band, whose carriers hold it back, so the barriers are less sure. The edges are read just behind the relaxed atoms."]}, "run_times": ["structure search with the learned potential PET-MAD and D3 (126 atoms): 342 s on 16 vCPUs (AMD EPYC).", "r²SCAN+rVV10 potentials and edges of a bulk crystal in our DFT code (14 atoms): 6 s on 16 vCPUs (AMD EPYC).", "HSE06 band edges of a bulk crystal in our DFT code (14 atoms): 11 s on 16 vCPUs (AMD EPYC).", "r²SCAN+rVV10 relaxation of a slab in our DFT code, 3 runs (42 to 126 atoms): 32 to 709 s each on 16 vCPUs (AMD EPYC).", "r²SCAN+rVV10 single point of a slab in our DFT code (126 atoms): 364 s on 60 vCPUs (Intel Xeon).", "r²SCAN+rVV10 single point of a slab in our DFT code, 2 runs (42 to 84 atoms): 51 to 84 s each on 16 vCPUs (AMD EPYC)."]}